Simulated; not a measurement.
{"formula": "Ca4P2Te", "space_group": "I-42d", "property": "orbital make-up of the electronic states", "method": {"name": "r²SCAN+rVV10, with Löwdin's projections of the states", "program": "our DFT code", "known_error": "In our tests on 61 crystals, our DFT code and VASP agreed within 0.05 eV on a centre and 1 point on a share nine times in ten, but another choice of orbitals often changes a share by 10 to 60% of itself, and typically moves a centre by 0.1 eV, or by 0.3 for an early metal's d and 0.7 for a metal's p."}, "notes": ["Our DFT code projects the states on free atoms' orbitals, made orthogonal by Löwdin's method, and our own script averages over energy, so counts and shares are approximate.", "A shell's centre is the mean energy of the middle 80% of its filled states, over all its element's atoms, and its marks are the means around their 10% and 90% points. Its count includes its share of the bonds, so a formally empty shell has one too.", "Energies are from the valence-band top, and states are counted down to −17 eV. A shell may have gaps between its marks, so its centre is a mean and needn't be a level. Weight in a distant band can pull a mark far out, and the centre too.", "The shares of the highest filled and the lowest empty state are means over any states that are degenerate with them. Those within 0.3 eV can differ, since a flatter band nearby can outweigh that state.", "The rest of the states lies in shells that aren't named, such as most elements' outer s, or in no orbital, as between the atoms. Most metals' empty p shells aren't projected on, so their neighbours' counts and shares take in part of that weight.", "The empty d shell of Ca is projected on for the shares, and not for the counts.", "The d shell of Ca is wide enough to take in part of the neighbours' states, so its weight in the filled states can be too high.", "These states are calculated without spin–orbit coupling, which would split Te 5p.", "The remaining notes are on the crystal's structure and ground state.", "The gap in r²SCAN+rVV10 is typically 20 to 30% too narrow, by our tests."], "values": {"filled_shells": {"P 3p": {"electrons_per_atom": 5.0, "centre_eV": -1.22, "lower_mark_eV": -2.5, "upper_mark_eV": -0.5}, "Te 5s": {"electrons_per_atom": 1.8, "centre_eV": -11.12, "lower_mark_eV": -11.2, "upper_mark_eV": -10.4}, "Te 5p": {"electrons_per_atom": 5.3, "centre_eV": -2.75, "lower_mark_eV": -3.5, "upper_mark_eV": -1.1}}, "shares_within_0.3_eV_of_the_valence_band_top_percent": {"P 3p": 68, "Ca 3d": 15, "Te 5p": 14, "the rest": 3}, "shares_within_0.3_eV_of_the_conduction_band_bottom_percent": {"Ca 3d": 82, "P 3p": 3, "Te 5p": 1, "the rest": 14}, "shares_of_the_highest_filled_state_percent": {"P 3p": 68, "Te 5p": 25, "Ca 3d": 4, "the rest": 3}, "shares_of_the_lowest_empty_state_percent": {"Ca 3d": 82, "P 3p": 1, "Te 5p": 1, "the rest": 16}}, "structure": {"cell": {"a": 8.96, "c": 8.887}, "sites": [["Ca", "16e", 0.0725, 0.1725, 0.3199], ["P", "8d", 0.3721, 0.25, 0.125], ["Te", "4a", 0, 0, 0]], "relaxed_in": "r²SCAN+rVV10", "starting_structure": "a guess, made by putting other elements into another crystal's structure, and relaxing or resizing it with learned potentials"}, "ground_state": {"method": "r²SCAN+rVV10", "program": "our DFT code", "energy_above_hull_meV_per_atom": 0, "magnetic_order": "none"}, "run_times": {"this_property": ["Our DFT code, r²SCAN+rVV10 single point with density of states, 2 runs (14 atoms, 4×4×4 k-mesh, 9×9×9 k-mesh for the density of states): 25 to 32 s each on 16 vCPUs (AMD EPYC).", "Of these, the runs added for the analysis of the shells (methods run: r²SCAN+rVV10) used 6.7 vCPU-minutes.", "Of these, the runs added for the analysis of the band edges (methods run: r²SCAN+rVV10) used 8.5 vCPU-minutes.", "A calculation may also rest on runs that weren't added for it."]}}